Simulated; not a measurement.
{"material": "Fm-3m Au(110) on Pnma Sb₂Se₃(100)", "family": "metals on semiconductors and insulators", "design": {"substrate": "Sb2Se3", "film": "Au", "fit": 1}, "method": "One abrupt interface between two stoichiometric slabs in vacuum, at 0 K, with the film strained to the substrate. Each crystal was relaxed beforehand in r²SCAN+rVV10 in VASP. The learned potential PET-MAD ranked its faces and endings, and with D3 chose the arrangement, and but for a ferromagnet set the film's thinning and inner displacements and each slab's far face, which DFT holds as they are. r²SCAN+rVV10 in our DFT code (PAW, 480 eV, dipole correction) relaxed up to 6 Å on each side of the interface, and the same atoms of each slab alone, for up to three pairs of endings. The values are those of the pair with the highest work of separation less what its two cuts cost in the potential. Band edges are those of the unstrained bulk crystals in HSE06, plus any spin–orbit shift from r²SCAN in VASP, lined up by the atoms' potentials in each slab's middle, and followed to the interface along any field there.", "check_against_measurements": {"summary": "The barriers were compared with published measurements on 249 pairs, whatever face was measured and with a pair's two barriers related by its measured gap, and were 0.45 eV off for electrons and 0.53 for holes (root mean square), with the largest misses on wide gaps. Their differences between two substrates under one metal beat predicting none, though for electrons only narrowly without the gaps of over 5 eV, but those between two metals on one substrate didn't: they were 0.44 eV off against 0.38, though 70% of those measured at 0.2 eV or more had the right sign. The works were compared with those of 62 pairs, mostly from liquid drops on ceramics or glass and then raised by 28% (the median by which the solid metals' calculated surface energies exceed their liquids' measured surface tensions), and were 0.76 J/m² too high on average, most of all on nitrides, SiC and diamond, and their differences were worse than predicting none (1.04 against 0.54 J/m²). The dipole is unchecked. Where two metals' barriers were calculated to differ by 0.65 eV or more, the measured difference was typically a third of that, so a ranking of metals is the calculation's, and may not hold in real contacts. The 25 electron barriers that were calculated at 0.6 eV or less, with 1.5 eV or more for holes, were 0.5 eV too low on average. About a fifth of the library was added after this comparison: most of its magnets, ordered alloys and semimetals, every crystal of over 24 atoms, and those with Pr, Nd or a noble gas. Eleven electron barriers with those metals, seven of them Cr's, were then 0.77 eV off, or 0.43 without Cr on BN, which was 2.2 eV too low. Three more were stopped unfinished.", "properties": {"electron barrier": {"bar": "missed, with an error in a change of substrate of 0.63 eV, against a bar of 0.40 and 1.31 for predicting no change", "least_change_taken_as_resolved": "0.65 eV"}, "hole barrier": {"bar": "missed, with an error in a change of substrate of 0.80 eV, against a bar of 0.40 and 1.71 for predicting no change", "least_change_taken_as_resolved": "0.8 eV"}}, "failed": {"a barrier's change between two metals on one substrate": "an error of 0.44 eV, against a bar of 0.40 and 0.38 for predicting no change", "work of separation": "an error in a change of 1.04 J/m², against a bar of 0.45 and 0.54 for predicting no change"}}, "known_limit": "Against measurements of liquid metals on crystals with a gap, this method's works of separation did worse than predicting no change. They are those of ideal, clean faces, and can be many times the measured ones, above all on diamond, SiC and nitrides.", "warnings": ["Nothing tests whether the two crystals would react, or whether this interface could be grown. Other faces, endings or oxygen contents can give very different values."], "substrate": {"formula": "Sb2Se3", "space_group": "Pnma", "lattice_lengths_A": [11.993, 3.991, 11.636], "face": "(100)", "cells_in_the_ending": 1, "outer_planes_before_relaxing": "Se, SbSe at 0.9 Å, SbSe at 2.0 Å, SbSe at 3.0 Å", "hse06_gap_eV": 1.34, "spin_orbit_coupling_included": true, "bare_ionisation_energy_eV": 5.47, "bare_electron_affinity_eV": 4.13}, "film": {"formula": "Au", "space_group": "Fm-3m", "lattice_lengths_A": [4.112, 4.112, 4.112], "face": "(110)", "cells_in_the_ending": 1, "outer_planes_before_relaxing": "Au, Au at 1.5 Å, Au at 2.9 Å", "bare_work_function_eV": 5.07}, "fit": "4 cells of Au(110) on 1 of Sb₂Se₃(100), with [001] along [010], in 46.4 Å² and 72 atoms; the film is strained by +0.1% and −2.9% in the plane and +2.5% along its normal", "values": {"electron_barrier_eV": 0.39, "hole_barrier_eV": 0.95, "work_of_separation_J_per_m2": 0.84, "shortest_distance_across_A": 2.56, "interface_dipole_eV": 0.55}, "standard_errors": {}, "definitions": {"electron_barrier_eV": "The substrate's conduction edge less the Fermi level.", "hole_barrier_eV": "The Fermi level less the substrate's valence edge.", "work_of_separation_J_per_m2": "The energy to part the interface into two relaxed slabs, with the film still strained.", "shortest_distance_across_A": "The shortest distance between an atom of the substrate and one of the film.", "interface_dipole_eV": "How far joining raises the film's levels against the substrate's, from where a common vacuum level puts them."}, "search": ["the learned potential PET-MAD, with D3's dispersion, relaxed 32 placings, and has a work of separation of 0.86 J/m² for this one", "Sb₂Se₃ ends, before relaxing and in one cell of its face, in Se, SbSe at 0.9 Å, SbSe at 2.0 Å, SbSe at 3.0 Å"], "other_endings": [], "bonding": "shortest distance across 2.56 Å (Au–Se, the film's atom first); contacts within 1.17 times their covalent radii and 0.7 Å of both atoms' shortest: Au–Se 6.5 per nm² at 2.56–2.77 Å, Au–Sb 2.2 per nm² at 2.70 Å", "structure": {"cell_A": [[3.991, 0.0, 0.0], [0.0, 11.636, 0.0], [0.0, 0.0, 50.4]], "symbols": "Se Sb Se Se Sb Sb Se Se Sb Se Se Sb Se Se Sb Sb Se Se Sb Se Se Sb Se Se Sb Sb Se Se Sb Se Se Sb Se Se Sb Sb Se Se Sb Se Au Au Au Au Au Au Au Au Au Au Au Au Au Au Au Au Au Au Au Au Au Au Au Au Au Au Au Au Au Au Au Au", "substrate_atoms": 40, "positions_from_the_learned_potential_A": [[0.99, 2.22, 7.57], [2.99, 0.53, 8.44], [2.99, 5.28, 8.39], [1.0, 10.08, 9.57], [0.99, 4.04, 9.63], [2.99, 7.88, 10.55], [2.99, 1.49, 10.82], [0.99, 6.42, 11.65], [0.99, 11.21, 11.89], [2.99, 9.39, 12.72], [1.0, 3.57, 13.67], [2.99, 5.38, 14.45], [2.99, 0.63, 14.66], [1.0, 7.3, 15.55], [1.0, 2.0, 15.83], [2.99, 9.64, 16.55], [2.99, 4.33, 16.83], [1.0, 11.0, 17.72], [1.0, 6.26, 17.94], [2.99, 8.07, 18.72], [1.0, 2.25, 19.67], [2.99, 0.44, 20.45], [2.99, 5.18, 20.66], [1.0, 10.15, 21.55], [1.0, 3.82, 21.83], [2.99, 7.81, 22.55], [2.99, 1.49, 22.83], [1.0, 6.45, 23.72], [1.0, 11.2, 23.93], [2.99, 9.39, 24.71], [0.98, 3.65, 25.68], [2.97, 5.54, 26.43], [2.98, 0.61, 26.73], [0.98, 7.34, 27.56], [0.98, 2.05, 27.78], [2.98, 9.68, 28.68], [2.98, 4.34, 28.82], [0.98, 11.08, 29.88], [0.97, 6.0, 29.95], [2.97, 7.94, 30.71], [2.96, 0.82, 42.83], [0.96, 11.0, 41.49], [2.96, 0.83, 39.91], [0.96, 11.01, 38.44], [2.96, 0.82, 36.93], [0.96, 11.04, 35.38], [2.96, 0.85, 33.84], [0.96, 11.04, 32.43], [2.96, 3.73, 42.83], [0.96, 2.28, 41.49], [2.96, 3.74, 39.91], [0.96, 2.28, 38.44], [2.96, 3.73, 36.94], [0.96, 2.27, 35.45], [2.96, 3.71, 33.89], [0.96, 2.3, 32.47], [2.96, 6.64, 42.83], [0.96, 5.19, 41.49], [2.96, 6.65, 39.91], [0.96, 5.19, 38.44], [2.96, 6.64, 36.96], [0.96, 5.17, 35.46], [2.96, 6.61, 33.98], [0.96, 5.12, 32.52], [2.96, 9.55, 42.83], [0.96, 8.1, 41.49], [2.96, 9.55, 39.91], [0.96, 8.1, 38.44], [2.96, 9.57, 36.95], [0.96, 8.1, 35.48], [2.96, 9.6, 33.96], [0.96, 8.14, 32.63]], "relaxed_positions_A": [[0.99, 2.22, 7.57], [2.99, 0.53, 8.44], [2.99, 5.28, 8.39], [1.0, 10.08, 9.57], [0.99, 4.04, 9.63], [2.99, 7.88, 10.55], [2.99, 1.49, 10.82], [0.99, 6.42, 11.65], [0.99, 11.21, 11.89], [2.99, 9.39, 12.72], [1.0, 3.57, 13.67], [2.99, 5.38, 14.45], [2.99, 0.63, 14.66], [1.0, 7.3, 15.55], [1.0, 2.0, 15.83], [2.99, 9.64, 16.55], [2.99, 4.33, 16.83], [1.0, 11.0, 17.72], [1.0, 6.26, 17.94], [2.99, 8.07, 18.72], [1.0, 2.25, 19.67], [2.99, 0.44, 20.45], [2.99, 5.18, 20.66], [1.0, 10.15, 21.55], [1.0, 3.82, 21.83], [2.99, 7.81, 22.55], [2.99, 1.49, 22.83], [1.0, 6.45, 23.72], [1.0, 11.2, 23.93], [2.99, 9.39, 24.71], [0.98, 3.63, 25.69], [2.97, 5.54, 26.47], [2.98, 0.6, 26.7], [0.98, 7.35, 27.52], [0.98, 2.04, 27.77], [2.97, 9.64, 28.71], [2.97, 4.31, 28.85], [0.98, 11.06, 29.91], [0.97, 6.0, 29.97], [2.97, 7.94, 30.76], [2.96, 0.83, 42.8], [0.97, 11.01, 41.46], [2.96, 0.83, 39.88], [0.96, 11.01, 38.41], [2.96, 0.82, 36.9], [0.97, 11.04, 35.38], [2.96, 0.87, 33.84], [0.97, 11.06, 32.47], [2.96, 3.74, 42.8], [0.97, 2.28, 41.46], [2.96, 3.74, 39.88], [0.96, 2.29, 38.41], [2.96, 3.74, 36.9], [0.97, 2.28, 35.44], [2.96, 3.7, 33.89], [0.97, 2.3, 32.45], [2.96, 6.65, 42.8], [0.97, 5.19, 41.46], [2.96, 6.65, 39.88], [0.96, 5.2, 38.41], [2.96, 6.64, 36.92], [0.97, 5.18, 35.43], [2.96, 6.59, 33.95], [0.97, 5.11, 32.51], [2.96, 9.56, 42.8], [0.97, 8.1, 41.46], [2.96, 9.56, 39.88], [0.96, 8.11, 38.41], [2.96, 9.58, 36.93], [0.97, 8.11, 35.49], [2.96, 9.62, 33.97], [0.97, 8.16, 32.66]], "largest_force_eV_per_A": 0.014}, "run_times": ["structure search with the learned potential PET-MAD and D3 (72 atoms): 138 s on 16 vCPUs (AMD EPYC).", "r²SCAN+rVV10 potentials and edges of a bulk crystal in our DFT code (20 atoms): 27 s on 16 vCPUs (AMD EPYC).", "HSE06 band edges of a bulk crystal in our DFT code (20 atoms): 43 s on 16 vCPUs (AMD EPYC).", "r²SCAN+rVV10 relaxation of a slab in our DFT code, 3 runs (32 to 72 atoms): 39 to 187 s each on 16 vCPUs (AMD EPYC, Intel Xeon).", "r²SCAN+rVV10 single point of a slab in our DFT code, 3 runs (32 to 72 atoms): 22 to 207 s each on 16 vCPUs (AMD EPYC, Intel Xeon)."]}